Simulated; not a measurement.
{"formula": "Y3Rh7Pd2", "space_group": "R-3m", "property": "plasma frequency and Fermi velocity", "method": {"name": "r²SCAN", "program": "The DFT code and BoltzTraP2 26.3.1", "known_error": "In our tests on 28 metals, its plasma frequencies missed the measured ones by 13% in the median and were mostly too high, most of all in the magnets Fe and FeSn, at 1.7 and 2.6 times the measured."}, "notes": ["BoltzTraP2 interpolated the bands from 290 irreducible k-points. The sums over the Fermi surface are at 300 K, without spin–orbit coupling. The plasma frequency is Drude's, unscreened. All electrons are taken to have one mean free path λ, which isn't calculated. Correlations that make electrons heavier are left out."], "values": {"plasma_frequency_eV": 3.46, "rms_fermi_velocity_1e5_m_per_s": 3.27, "resistivity_times_mean_free_path_1e-16_ohm_m2": 14.5, "lowest_plasma_frequency_eV": 2.73, "highest_plasma_frequency_eV": 3.78, "resistivity_times_mean_free_path_along_best_axis_1e-16_ohm_m2": 13.0, "resistivity_times_mean_free_path_along_worst_axis_1e-16_ohm_m2": 19.2}, "structure": {"cell": {"a": 5.234, "c": 26.204}, "sites": [["Y", "3a", 0, 0, 0], ["Y", "6c", 0, 0, 0.1394], ["Rh", "3b", 0, 0, 0.5], ["Rh", "18h", 0.1654, 0.8346, 0.2488], ["Pd", "6c", 0, 0, 0.3333]], "relaxed_in": "r²SCAN", "starting_structure": "a guess, made by putting other elements into a known structure and scaling its cell"}, "ground_state": {"method": "r²SCAN", "program": "dft", "energy_above_hull_meV_per_atom": 29, "magnetic_order": "none"}, "notes_on_the_results": {"notes": ["The plasma frequency is 3.78 eV in the ab plane and 2.73 along c, with a root mean square of 3.46. On their own k-mesh, these sums have 0.74 states per eV and atom at the Fermi level.", "The resistivity times λ is 13.0 × 10⁻¹⁶ Ω m² in the ab plane and 19.2 along c, with a harmonic mean of 14.5."]}, "run_times": {"this_property": ["r²SCAN single point with band energies (12 atoms, 256 k-points, bands at 48 k-points): 23 s on 4 vCPUs (Intel Xeon).", "r²SCAN single point with band energies, 4 runs (12 atoms, 256 k-points): from 8 s (bands at 132 k-points) to 31 s (bands at 320 k-points) on 16 vCPUs, summing to 67 s.", "BoltzTraP2, band interpolation and Boltzmann transport, 3 runs (12 atoms, 9 bands): from 3 s (48 irreducible k-points) to 3 s (290 irreducible k-points) on 4 vCPUs (AMD EPYC), summing to 9 s.", "Together these used 20 vCPU-minutes."]}}